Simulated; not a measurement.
{"material": "amorphous As₂₄Te₇₆", "family": "chalcogenide glasses", "design": {"Ge": 0, "As": 24, "Sb": 0, "Si": 0, "Ga": 0, "chalcogens": {"Te": 100}}, "nominal_atomic_percent": {"As": 24, "Te": 76.0}, "method": "One small cell of this glass, which a learned potential quenched from the melt. r²SCAN-D3 in the DFT code relaxed the atoms without spin, in a cell whose volume the potential had set, and HSE06 was run on the result. A gap lies between a cell's highest filled and lowest empty levels at Γ. The gap without tail states leaves about four orbitals per hundred atoms out of each band. The formation energy is from the elements' crystals, with no correction. The quench is many orders of magnitude faster than any real melt's, and the glass has no hydrogen or pores, so a deposited film may be denser or lighter. This composition may crystallise or unmix when it is really melted. In tests r²SCAN-D3 lowered the potential's resting cells by 20 to 75 meV/atom, so the potential's structures are approximate.", "check_against_measurements": "None of these values has been checked against measurements.", "atoms_in_the_cell": {"As": 20, "Te": 62}, "shows_crystalline_order": false, "formation_energy_ev_per_atom": 0.129, "r2scan_gap_ev": 0.206, "r2scan_gap_without_tail_states_ev": 0.86, "hse06_gap_ev": 0.31, "hse06_gap_without_tail_states_ev": 1.13, "relaxation": {"converged": true, "steps": 21, "energy_change_ev": -3.988, "largest_force_left_ev_per_angstrom": 0.036}, "structure_from_the_learned_potential": {"cubic_cell_side_angstrom": 14.05, "positions_angstrom": {"As": [[7.188, 5.999, 3.915], [5.771, 12.693, 6.842], [8.74, 6.421, 8.726], [6.502, 11.757, 3.425], [9.969, 0.12, 2.835], [10.198, 9.521, 8.396], [7.808, 12.532, 5.385], [3.317, 1.185, 2.525], [8.729, 13.407, 13.13], [1.209, 1.207, 13.646], [8.167, 7.37, 10.966], [4.904, 12.09, 12.187], [0.538, 10.782, 3.759], [3.439, 8.359, 12.648], [2.22, 8.703, 0.747], [11.712, 12.645, 10.748], [8.057, 0.748, 4.363], [3.453, 6.854, 1.861], [13.418, 12.965, 4.302], [4.708, 6.499, 13.759]], "Te": [[7.781, 4.204, 5.754], [3.915, 1.871, 10.936], [7.723, 1.239, 8.813], [1.753, 3.061, 9.383], [1.522, 6.848, 11.561], [2.384, 10.246, 9.764], [7.335, 8.843, 6.412], [11.079, 12.046, 8.243], [5.744, 5.092, 11.146], [5.347, 9.102, 4.468], [10.128, 9.187, 10.986], [1.508, 5.182, 1.334], [2.357, 0.496, 6.679], [7.006, 7.526, 0.575], [10.134, 1.523, 6.289], [0.246, 3.407, 5.125], [3.003, 3.82, 5.991], [12.258, 5.291, 10.606], [11.675, 6.277, 6.531], [6.535, 5.08, 8.138], [13.173, 12.313, 0.536], [13.625, 0.38, 10.166], [7.263, 12.532, 9.012], [12.415, 9.355, 4.194], [11.414, 10.193, 0.461], [11.362, 5.784, 2.896], [4.716, 9.194, 8.385], [1.986, 10.368, 5.947], [12.149, 3.994, 0.734], [3.813, 10.496, 1.801], [6.276, 0.266, 12.53], [0.689, 1.654, 2.153], [4.429, 3.38, 3.523], [13.4, 4.338, 7.635], [11.056, 11.832, 4.737], [9.178, 7.699, 4.513], [5.569, 1.276, 6.928], [0.535, 11.137, 12.374], [13.9, 6.965, 2.998], [7.74, 3.649, 12.442], [11.264, 6.05, 13.152], [1.529, 7.679, 6.469], [3.265, 12.672, 0.156], [3.144, 13.255, 4.361], [6.423, 9.355, 10.566], [13.817, 13.415, 6.91], [13.342, 8.682, 12.941], [6.136, 3.562, 0.845], [6.321, 0.11, 2.289], [11.535, 1.984, 3.969], [8.684, 11.013, 2.074], [3.883, 6.628, 5.392], [9.453, 1.416, 0.581], [2.885, 3.248, 13.284], [2.896, 5.625, 9.388], [13.074, 2.057, 12.441], [12.593, 8.405, 8.047], [9.825, 4.213, 9.766], [8.448, 4.369, 2.237], [7.287, 10.169, 13.818], [3.347, 12.869, 10.148], [9.936, 0.542, 11.091]]}}, "structure_relaxed_by_dft": {"cubic_cell_side_angstrom": 14.05, "positions_angstrom": {"As": [[7.248, 6.002, 4.013], [6.142, 12.417, 7.129], [8.33, 6.491, 8.725], [6.691, 12.055, 3.45], [10.156, 0.296, 3.182], [10.104, 9.397, 8.454], [8.077, 12.349, 5.498], [3.854, 0.848, 2.502], [8.327, 13.801, 13.26], [1.681, 1.129, 13.471], [7.667, 7.355, 10.967], [4.855, 12.35, 12.222], [0.595, 10.487, 3.794], [3.185, 8.395, 13.194], [2.324, 8.483, 1.458], [12.032, 12.213, 10.717], [8.383, 0.702, 4.986], [3.782, 6.562, 2.155], [13.754, 12.791, 3.602], [4.997, 6.678, 13.691]], "Te": [[7.607, 4.169, 5.866], [3.713, 2.395, 10.462], [8.347, 0.771, 9.021], [1.579, 3.849, 9.397], [1.351, 6.617, 12.462], [2.209, 10.357, 9.948], [7.033, 8.919, 6.565], [11.5, 11.628, 8.239], [5.329, 5.662, 11.294], [5.241, 9.412, 4.489], [10.002, 8.956, 10.988], [1.861, 4.876, 1.635], [2.722, 0.213, 6.581], [7.332, 7.808, 0.223], [10.245, 1.465, 6.785], [0.063, 3.231, 4.835], [2.854, 3.987, 5.702], [11.857, 4.946, 10.453], [11.132, 5.891, 6.388], [6.223, 5.101, 8.067], [13.333, 12.42, 0.827], [13.546, 0.224, 9.896], [7.637, 12.094, 9.31], [12.304, 9.328, 3.616], [11.39, 10.692, 14.007], [10.974, 6.065, 2.258], [4.708, 9.026, 8.219], [1.113, 10.518, 6.376], [12.547, 3.936, 0.689], [4.304, 10.272, 1.531], [6.056, 0.632, 12.203], [0.796, 1.554, 1.817], [4.795, 2.747, 4.158], [13.021, 3.916, 7.275], [11.284, 12.35, 4.489], [9.286, 7.636, 4.318], [6.024, 0.994, 7.235], [0.927, 10.896, 12.486], [13.445, 6.839, 3.442], [7.418, 3.866, 12.685], [11.403, 5.883, 13.075], [1.404, 7.601, 6.001], [3.265, 12.59, 0.371], [3.515, 12.956, 4.303], [6.07, 9.428, 10.55], [0.088, 13.345, 6.505], [13.195, 8.776, 12.578], [5.793, 3.704, 1.011], [6.539, 0.411, 2.271], [11.184, 2.56, 4.118], [8.857, 11.194, 2.176], [3.892, 6.846, 4.912], [9.347, 2.056, 14.01], [3.018, 3.405, 13.104], [2.101, 6.542, 9.728], [13.465, 1.674, 12.256], [12.239, 8.168, 7.462], [9.28, 4.296, 9.87], [8.218, 4.157, 2.389], [7.619, 10.569, 13.817], [3.17, 12.997, 10.312], [10.252, 0.107, 11.363]]}}, "run_times": ["a learned potential's quench at 0.5 K/ps in LAMMPS, 4 melts to a run, 4 runs (400 atoms): 7,395 to 7,590 s each on 4 vCPUs (AMD EPYC).", "a learned potential's quench of 6 small cells in LAMMPS (82 atoms): 270 s on 4 vCPUs (AMD EPYC).", "r²SCAN-D3 relaxation, 6 runs (77 to 83 atoms): 278 to 567 s each on 16 vCPUs (AMD EPYC, Intel Xeon).", "r²SCAN-D3 single point, 6 runs (77 to 83 atoms): 11 to 17 s each on 16 vCPUs (AMD EPYC).", "HSE06 single point, 6 runs (77 to 83 atoms): 38 to 57 s each on 16 vCPUs (AMD EPYC)."]}